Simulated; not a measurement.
{"property": "ideal tensile strength", "host": "W", "host_structure": "bcc", "load": "tension along [1 0 0]", "guest": "In on 1 of 16 W sites", "cell": "W15In", "series": ["The ideal strength of bcc W in tension along [1 0 0], with a guest on 1 of 16 W sites", "The ideal strength of bcc W in tension along [1 0 0], by its share of In on W sites"], "definition": "The crystal is stretched along [1 0 0], which is z, with its atoms and the other five stresses relaxed. The x axis is along [0 1 0]. The guests form an ordered, neutral superlattice, whether or not so much would dissolve. Its planes of guests can set the peak, so a random solution's strength may be quite different. The ideal strength is the first peak of the true stress against the engineering strain, along a path that keeps the cell's periodicity and the symmetry that the load leaves. It is an upper bound for a crystal with no defects, and real ones usually fail far below it.", "method": "r²SCAN, PBEsol and RPBE each relaxed the crystal and followed its own path, in VASP 6.6.1 (a patched build), in a cell of 16 atoms with 432 k-points and Methfessel–Paxton smearing of 0.2 eV. All values are from plane waves to 600 eV and the PAW datasets W_sv_GW and In_d_GW. Stresses were corrected for the basis's Pulay stress. An optimiser of ours relaxed whatever the load's symmetry leaves free, until what was left should change the stress by about 1% or 0.02 GPa, though a point, even the peak, can be some 6% high where the crystal is about to give way. The highest point was then nudged, within that symmetry, and relaxed again more tightly. A fall of under 2% or 0.12 GPa isn't counted as a peak. The peak is the highest calculated point, so its strain can be off by half a step, and its stress can be about 2% low. The runs had no spin, and at the highest stress a start from parallel moments found no lower state. With no load, the cell was also relaxed from a shake, which found nothing over 0.015 eV lower. The pure host's path, on its own usual k-mesh, was tested near its highest stress, and further back if it was unstable there. The test took the phonons by finite displacements (Phonopy), at the 32 wavevectors of a supercell of 32 atoms with 216 k-points, and long waves in every direction from the elastic constants under that stress. It misses instabilities at other wavevectors, and any that has healed by that strain. Wavevectors are in the conventional cell's reciprocal vectors. There is no spin–orbit coupling, zero-point motion or temperature.", "known_errors": "Values of this sort haven't been checked against measurements. In a sample of cases, a finer k-mesh with less smearing moved most peaks by under 1%, but several metals' by up to 7%. Where a curve pauses, the mesh can also decide whether that pause counts as the first peak, and so change the value severalfold. Single points in a second code, our DFT code, on the same structures gave most peak stresses within 2%, and all over 1 GPa within 6%. A metal's first slope is less certain than its peak. In tests of a metal with a guest, the finer mesh moved changes from the pure host of under 20% by up to 2 percentage points, so a smaller change means little.", "peak_stress_GPa": {"r2SCAN": 24.5, "PBEsol": 22.3, "RPBE": 20.4}, "agreement": "The methods span 4.1 GPa, or 18% of their mean size.", "strain_at_the_peak_percent": {"r2SCAN": 18.1, "PBEsol": 12.5, "RPBE": 16.4}, "how_the_path_ends": {"r2SCAN, PBEsol and RPBE": "The stress passes through a smooth peak."}, "earlier_instability": "Whether a distortion that the path forbids sets in earlier wasn't tested. In r²SCAN, in the pure host, no tested phonon or long wave is clearly unstable at a strain of 12.5%, where the stress is 96% of its highest.", "pure_host_peak_stress_on_the_same_k_points_GPa": {"r2SCAN": 32.3, "PBEsol": 29.8, "RPBE": 27.4}, "change_from_the_pure_host_percent": {"r2SCAN": -24.3, "PBEsol": -25.1, "RPBE": -25.6}, "agreement_on_the_change": "The methods agree on the sign. They span 1.3 percentage points, or 5% of their mean size.", "unstrained_crystal": {"space_group": "Pm-3m (221)", "conventional_cell_to_which_the_indices_refer_as_a_mean_over_the_supercell": {"r2SCAN": {"a_ang": 3.182}, "PBEsol": {"a_ang": 3.168}, "RPBE": {"a_ang": 3.212}}, "volume_that_the_guest_adds_good_to_about_1_r2SCAN_ang3": 3.5, "structure_r2SCAN": {"cell_ang": [[0.0, 6.363, 0.0], [6.363, 0.0, 0.0], [0.0, 0.0, -6.363]], "atoms_ang": ["W 1.619 4.744 -4.744", "W 4.744 1.619 -4.744", "W 0.000 0.000 -3.182", "W 1.619 1.619 -1.619", "W 3.182 0.000 0.000", "W 0.000 3.182 0.000", "W 1.619 1.619 -4.744", "W 3.182 3.182 -3.182", "W 4.744 1.619 -1.619", "W 1.619 4.744 -1.619", "W 3.182 3.182 0.000", "W 4.744 4.744 -4.744", "W 0.000 3.182 -3.182", "W 3.182 0.000 -3.182", "W 4.744 4.744 -1.619", "In 0.000 0.000 0.000"]}}, "path_r2SCAN": {"columns": ["strain_percent", "stress_GPa", "energy_meV_per_atom", "volume_change_percent", "strain_along_x_percent", "strain_along_y_percent", "the_W–W_bond_that_stretches_most_ang"], "rows": ["0.0 | 0.0 | 0.0 | 0.0 | 0.0 | 0.0 | 3.239", "1.0 | 3.65 | 1.8 | 0.4 | -0.3 | -0.3 | 3.275", "2.5 | 8.64 | 11.1 | 1.0 | -0.7 | -0.7 | 3.33", "5.0 | 15.6 | 41.2 | 2.0 | -1.4 | -1.4 | 3.422", "7.5 | 20.4 | 85.3 | 2.8 | -2.2 | -2.2 | 3.517", "10.0 | 22.9 | 137.2 | 3.4 | -3.0 | -3.0 | 3.615", "12.5 | 24.1 | 192.3 | 3.9 | -3.9 | -3.9 | 3.713", "15.0 | 24.3 | 247.9 | 4.2 | -4.8 | -4.8 | 3.811", "17.5 | 24.5 | 302.8 | 4.5 | -5.7 | -5.7 | 3.907", "18.1 | 24.5 | 316.8 | 4.5 | -5.9 | -5.9 | 3.928", "18.8 | 24.3 | 330.0 | 4.5 | -6.2 | -6.2 | 3.946", "19.4 | 23.7 | 343.4 | 4.5 | -6.5 | -6.5 | 3.957", "20.0 | 22.4 | 356.0 | 4.3 | -6.8 | -6.8 | 3.955"]}, "path_PBEsol_strain_percent_and_stress_GPa": "0.0 0.0; 1.0 3.51; 2.5 8.25; 5.0 14.9; 7.5 19.5; 10.0 21.7; 12.5 22.3; 15.0 22.0; 17.5 21.9; 20.0 17.6", "path_RPBE_strain_percent_and_stress_GPa": "0.0 -0.01; 1.0 3.19; 2.5 7.55; 5.0 13.6; 7.5 17.7; 10.0 19.7; 12.5 20.3; 15.0 20.3; 16.4 20.4; 17.5 20.4; 18.8 19.8; 20.0 17.6", "at_the_highest_stress_r2SCAN": {"space_group": "P4/mmm (123)", "stresses_xx_yy_zz_yz_xz_xy_GPa_tension_positive": [-0.01, -0.01, 24.5, 0.0, 0.0, 0.0], "bonds_in_the_cell_with_their_lengths_unstrained_and_here_ang": ["4 W–W: 3.24 to 3.93", "2 W–In: 3.18 to 3.76", "6 W–W: 3.18 to 3.76", "4 W–W: 3.12 to 3.59", "8 W–W: 2.74 to 2.88", "16 W–W: 2.77 to 2.89", "8 W–In: 2.80 to 2.90", "4 more sets", "12 W–W: 3.18 to 2.99", "4 W–In: 3.18 to 2.99", "8 W–W: 3.24 to 3.01"], "structure": {"cell_ang": [[0.0, 5.985, 0.0], [5.985, 0.0, 0.0], [0.0, 0.0, -7.517]], "atoms_ang": ["W 1.505 4.480 -5.553", "W 4.480 1.505 -5.553", "W 0.000 0.000 -3.759", "W 1.505 1.505 -1.964", "W 2.992 0.000 0.000", "W 0.000 2.992 0.000", "W 1.505 1.505 -5.553", "W 2.992 2.992 -3.759", "W 4.480 1.505 -1.964", "W 1.505 4.480 -1.964", "W 2.992 2.992 0.000", "W 4.480 4.480 -5.553", "W 0.000 2.992 -3.759", "W 2.992 0.000 -3.759", "W 4.480 4.480 -1.964", "In 0.000 0.000 0.000"]}}, "run_times": ["r²SCAN relaxation of the crystal, in VASP, 2 runs (1 atoms): 32 to 237 s each on 16 vCPUs (AMD EPYC).", "r²SCAN relaxations of the crystal with its guest, in VASP (16 atoms): 1,110 s on 32 vCPUs (Intel Xeon).", "r²SCAN relaxations along the path, in VASP, 5 runs (16 atoms): 1,396 to 1,983 s each on 32 vCPUs (AMD EPYC, Intel Xeon).", "r²SCAN relaxations along the path, in VASP, 2 runs (1 atoms): 268 to 558 s each on 16 vCPUs (AMD EPYC, Intel Xeon).", "r²SCAN phonons and stiffness of the unstrained crystal, in VASP (32 atoms): 3,227 s on 32 vCPUs (AMD EPYC).", "r²SCAN phonons and stiffness of the strained crystal, in VASP (32 atoms): 3,021 s on 32 vCPUs (AMD EPYC).", "r²SCAN single point at the peak, and a trial of moments, in VASP (16 atoms): 820 s on 32 vCPUs (AMD EPYC).", "PBEsol relaxation of the crystal, in VASP (16 atoms): 562 s on 32 vCPUs (AMD EPYC).", "PBEsol relaxations along the path, in VASP, 3 runs (16 atoms): 810 to 1,681 s each on 32 vCPUs (AMD EPYC, Intel Xeon).", "PBEsol relaxation of the crystal, in VASP (1 atoms): 34 s on 16 vCPUs (Intel Xeon).", "PBEsol relaxations along the path, in VASP (1 atoms): 265 s on 16 vCPUs (AMD EPYC).", "RPBE relaxation of the crystal, in VASP (16 atoms): 333 s on 32 vCPUs (AMD EPYC).", "RPBE relaxations along the path, in VASP, 4 runs (16 atoms): 1,331 to 1,826 s each on 32 vCPUs (AMD EPYC).", "RPBE relaxation of the crystal, in VASP (1 atoms): 74 s on 16 vCPUs (AMD EPYC).", "RPBE relaxations along the path, in VASP (1 atoms): 141 s on 16 vCPUs (Intel Xeon)."]}